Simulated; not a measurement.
{"title": "Ordered monolayers of R–PO(OH)₂ (R = 11-hydroxyundecyl) on bare Ir(111)", "method": "Plane-wave PAW DFT in VASP 6.6.1, at 0 K with no vibrations. rev-vdW-DF2 relaxed the structures, and r²SCAN+rVV10, optB88-vdW and BEEF-vdW are single points on those. The three vdW-DFs use VASP's recommended PAW datasets at 500 eV, and r²SCAN+rVV10 harder ones at 600 eV. The single points have real-space projectors, a dipole correction and on a metal a finer mesh of k-points than the relaxations. Smearing is Gaussian, of 0.15 eV on a metal and otherwise 0.03, and energies are extrapolated to none. At each density, rigid molecules with extended chains were packed from random starts, the learned potential PET-MAD-S with D3 relaxed and varied the best of those, and DFT relaxed the lowest few. The free molecule is the lowest of up to four conformers, with its chain extended. A second search on the potential began from the lowest arrangements of the heads and their protons that it had found with ethyl tails. Where a layer seemed to lie too high it had a further start, which was built from a like layer with another tail or on a like face, or came from a longer search on the potential.", "known_errors": "This kind of calculation missed our marks against measured monolayers, each of which was compared at its measured density, or else at the one with the lowest energy per molecule. For 33 layers the change of work function was off by 0.5 to 0.6 eV (69 to 87%, by the functional), mostly too negative, which is about as poor as guessing one value. Only 8 of those were measured from a clean face, and there rev-vdW-DF2 was off by 0.4 eV (56%). The tilts of 22 were off by 23° (109%), mostly too large. The thicknesses of 13 were off by 18%, and the densities of 18 by 19%, both mostly too small. The energies are unchecked. A second, harder search of 55 random layers found a packing over 0.1 eV lower for 3 of them, by up to 0.3 eV (16%). It moved their changes of work function, which depend strongly on the packing, by about 0.14 eV (12%) on average, and by up to 1.6 eV. Finer k-points moved 16 layers' energies by at most 0.02 eV (0.3% on average). The layer is a perfect crystal with at most three molecules in its cell, on a flat face. So small a cell can space the heads unevenly, which overstates a layer's crowding. A real layer has disordered chains, domains and pinholes, and may rebuild the face, as thiolates do on Cu, Ag and Au by binding adatoms. The search started from the stated form of the head, with acidic protons free to move, so another form may be lower. No barrier to forming the layer, or to its falling apart, was calculated. The energies leave out the entropy that a gas loses on binding, and any solvent, so they don't by themselves say which density forms. ", "face": {"name": "bare Ir(111)", "made": "The slab was cut from the bulk crystal, with 4 atomic layers. The lowest 2 are held at the bulk's places. It keeps the lattice constants of r²SCAN+rVV10, and was relaxed again in each layer's own cell."}, "molecule": {"formula": "C₁₁H₂₅O₄P", "smiles": "OP(=O)(O)CCCCCCCCCCCO", "R": "11-hydroxyundecyl"}, "equation": "R–PO(OH)₂ → RPO₃H* + ½ H₂", "notation": "* marks what is on the face, and a negative energy is downhill from the clean face and the gas. A tilt is from the face's normal, and the thickness runs from the clean face's highest atom to each molecule's highest, both other than H, and is averaged over the cell's molecules. The change of work function is that of the vacuum level over the face, against that under the slab.", "layers": [{"molecules_per_nm²": 5.24, "area_per_molecule_Å²": 19.1, "molecules_in_the_cell": 1, "k_points": "10×10", "energy_of_the_equation_per_molecule_eV": {"rev-vdW-DF2": -2.11, "r²SCAN+rVV10": -2.41, "optB88-vdW": -2.6, "BEEF-vdW": -1.18}, "energy_per_area_in_rev-vdW-DF2_eV_per_nm²": -11.1, "change_of_work_function_eV": {"rev-vdW-DF2": -2.24, "r²SCAN+rVV10": -2.21, "optB88-vdW": -2.18, "BEEF-vdW": -2.03}, "work_function_of_the_clean_slab_eV": {"rev-vdW-DF2": 5.79, "r²SCAN+rVV10": 5.64, "optB88-vdW": 5.77, "BEEF-vdW": 5.72}, "tilt_of_each_tail_degrees": [29], "thickness_Å": 16.4, "gauche_bonds_within_the_cell's_tails": 0, "each_molecule's_bonds_to_the_face_Å": ["O–Ir 2.14, O–Ir 2.18"], "packings_relaxed_with_the_potential": 218, "DFT's_other_packings_above_it_eV_per_molecule": [0.03, 0.04, 0.07]}, {"molecules_per_nm²": 4.49, "area_per_molecule_Å²": 22.3, "molecules_in_the_cell": 2, "k_points": "5×9", "energy_of_the_equation_per_molecule_eV": {"rev-vdW-DF2": -2.17, "r²SCAN+rVV10": -2.42, "optB88-vdW": -2.64, "BEEF-vdW": -1.51}, "energy_per_area_in_rev-vdW-DF2_eV_per_nm²": -9.7, "change_of_work_function_eV": {"rev-vdW-DF2": -3.05, "r²SCAN+rVV10": -3.04, "optB88-vdW": -2.99, "BEEF-vdW": -2.84}, "work_function_of_the_clean_slab_eV": {"rev-vdW-DF2": 5.78, "r²SCAN+rVV10": 5.64, "optB88-vdW": 5.77, "BEEF-vdW": 5.72}, "tilt_of_each_tail_degrees": [34, 38], "thickness_Å": 15.4, "gauche_bonds_within_the_cell's_tails": 0, "each_molecule's_bonds_to_the_face_Å": ["O–Ir 2.13, O–Ir 2.17", "O–Ir 2.16, O–Ir 2.18"], "packings_relaxed_with_the_potential": 236, "DFT's_other_packings_above_it_eV_per_molecule": [0.05, 0.1, 0.13]}, {"molecules_per_nm²": 3.93, "area_per_molecule_Å²": 25.5, "molecules_in_the_cell": 1, "k_points": "8×9", "energy_of_the_equation_per_molecule_eV": {"rev-vdW-DF2": -2.24, "r²SCAN+rVV10": -2.48, "optB88-vdW": -2.72, "BEEF-vdW": -1.57}, "energy_per_area_in_rev-vdW-DF2_eV_per_nm²": -8.8, "change_of_work_function_eV": {"rev-vdW-DF2": -1.92, "r²SCAN+rVV10": -1.9, "optB88-vdW": -1.87, "BEEF-vdW": -1.75}, "work_function_of_the_clean_slab_eV": {"rev-vdW-DF2": 5.78, "r²SCAN+rVV10": 5.63, "optB88-vdW": 5.77, "BEEF-vdW": 5.71}, "tilt_of_each_tail_degrees": [47], "thickness_Å": 13.3, "gauche_bonds_within_the_cell's_tails": 0, "each_molecule's_bonds_to_the_face_Å": ["O–Ir 2.15, O–Ir 2.18"], "packings_relaxed_with_the_potential": 236, "DFT's_other_packings_above_it_eV_per_molecule": [0.0, 0.13, 0.18]}], "between_the_densities": {"molecules_per_nm²_with_the_lowest_energy_per_molecule": {"rev-vdW-DF2": 3.93, "r²SCAN+rVV10": 3.93, "optB88-vdW": 3.93, "BEEF-vdW": 3.93}, "one_density_is_within_0.05_eV_of_the_lowest_in_every_method": true, "energy_of_each_added_molecule_eV": {"from 3.93 to 4.49 per nm²": {"rev-vdW-DF2": -1.7, "r²SCAN+rVV10": -2.0, "optB88-vdW": -2.0, "BEEF-vdW": -1.1}, "from 4.49 to 5.24 per nm²": {"rev-vdW-DF2": -1.8, "r²SCAN+rVV10": -2.3, "optB88-vdW": -2.4, "BEEF-vdW": 0.8}}, "note": "An added molecule's energy is a small difference between two layers, which magnifies their errors several times."}, "structure_of_one_layer": {"molecules_per_nm²": 4.49, "cell_Å": [[-9.488, -2.348, 0.0], [0.0, -4.695, 0.0], [0.0, 0.0, 42.0]], "atoms_Å": ["Ir -2.71 -3.13 1.00 held", "Ir -1.36 -3.91 3.21 held", "Ir 0.01 -4.69 5.40", "Ir -8.17 -3.13 7.65", "Ir 0.00 -3.13 1.00 held", "Ir -8.13 -6.26 3.21 held", "Ir -6.78 -2.35 5.43", "Ir -5.42 -3.12 7.59", "Ir -1.36 -0.78 1.00 held", "Ir 0.00 -1.57 3.21 held", "Ir -8.12 -4.69 5.45", "Ir -6.79 -5.48 7.66", "Ir -6.78 -5.48 1.00 held", "Ir -5.42 -1.57 3.21 held", "Ir -4.06 -2.34 5.46", "Ir -2.69 -3.13 7.66", "Ir -8.13 -3.13 1.00 held", "Ir -6.78 -3.91 3.21 held", "Ir -5.42 -4.70 5.45", "Ir -4.08 -5.47 7.68", "Ir -5.42 -3.13 1.00 held", "Ir -4.07 -3.91 3.21 held", "Ir -2.72 -4.69 5.43", "Ir -1.34 -0.79 7.58", "Ir -4.07 -5.48 1.00 held", "Ir -2.71 -1.57 3.21 held", "Ir -1.36 -2.35 5.41", "Ir -0.02 -3.12 7.57", "O -8.38 -2.98 9.76", "P -7.27 -2.22 10.48", "O -6.84 -0.88 9.83", "O -6.00 -3.17 10.65", "C -7.83 -1.79 12.14", "C -6.69 -1.34 13.07", "C -7.19 -0.72 14.37", "C -6.04 -0.31 15.29", "C -6.47 0.47 16.53", "C -5.30 0.87 17.43", "C -5.71 1.72 18.63", "C -4.52 2.12 19.51", "C -4.92 3.01 20.69", "C -3.72 3.42 21.54", "C -4.11 4.31 22.71", "O -2.90 4.69 23.40", "H -6.21 -4.13 10.37", "H -8.36 -2.67 12.55", "H -8.58 -0.99 12.01", "H -6.06 -0.60 12.54", "H -6.04 -2.21 13.29", "H -7.80 0.18 14.14", "H -7.86 -1.42 14.90", "H -5.32 0.31 14.71", "H -5.48 -1.22 15.60", "H -7.01 1.39 16.21", "H -7.20 -0.13 17.11", "H -4.78 -0.04 17.78", "H -4.56 1.43 16.82", "H -6.22 2.64 18.27", "H -6.45 1.17 19.24", "H -4.01 1.21 19.88", "H -3.77 2.66 18.89", "H -5.44 3.91 20.31", "H -5.67 2.47 21.31", "H -2.99 3.97 20.92", "H -3.20 2.53 21.93", "H -4.79 3.77 23.40", "H -4.66 5.21 22.35", "H -3.13 5.34 24.09", "O -1.67 -5.53 10.52", "P -2.93 -4.56 10.49", "O -4.11 -5.28 9.82", "O -2.53 -3.22 9.83", "C -3.33 -4.17 12.21", "C -2.21 -3.42 12.93", "C -2.62 -2.93 14.32", "C -1.55 -2.04 14.96", "C -1.92 -1.54 16.36", "C -0.85 -0.61 16.95", "C -1.17 -0.13 18.36", "C -0.09 0.79 18.93", "C -0.37 1.27 20.35", "C 0.74 2.17 20.89", "C 0.47 2.67 22.30", "O 1.56 3.55 22.67", "H -1.92 -1.79 10.30", "H -3.57 -5.12 12.72", "H -4.25 -3.57 12.17", "H -1.91 -2.54 12.33", "H -1.31 -4.06 13.01", "H -3.57 -2.37 14.25", "H -2.82 -3.80 14.98", "H -1.37 -1.17 14.29", "H -0.59 -2.59 15.01", "H -2.89 -1.01 16.32", "H -2.07 -2.40 17.03", "H 0.12 -1.14 16.96", "H -0.72 0.26 16.28", "H -2.14 0.40 18.36", "H -1.30 -1.00 19.03", "H 0.88 0.25 18.92", "H 0.04 1.66 18.27", "H -1.34 1.80 20.38", "H -0.49 0.40 21.02", "H 0.86 3.05 20.22", "H 1.70 1.63 20.88", "H 0.41 1.81 22.99", "H -0.49 3.21 22.35", "H 1.34 3.96 23.52"]}, "run_times": ["rev-vdW-DF2 relaxation of a molecule in VASP, with the learned potential PET-MAD-S choosing the steps, 4 runs (41 atoms): 391 to 635 s each on 32 vCPUs (AMD EPYC).", "single points of a molecule in VASP, in rev-vdW-DF2, optB88-vdW, BEEF-vdW (41 atoms): 490 s on 32 vCPUs (AMD EPYC).", "single points of a molecule in VASP, in r²SCAN+rVV10 (41 atoms): 431 s on 32 vCPUs (AMD EPYC).", "rev-vdW-DF2 relaxation of a molecule in VASP, with the learned potential PET-MAD-S choosing the steps (2 atoms): 160 s on 8 vCPUs (AMD EPYC).", "single points of a molecule in VASP, in rev-vdW-DF2, optB88-vdW, BEEF-vdW (2 atoms): 206 s on 8 vCPUs (AMD EPYC).", "single points of a molecule in VASP, in r²SCAN+rVV10 (2 atoms): 183 s on 8 vCPUs (AMD EPYC).", "search over packings with the learned potential PET-MAD-S and D3, 12 runs (24 to 56 atoms): 130 to 618 s each on 16 vCPUs (AMD EPYC, Intel Xeon).", "rev-vdW-DF2 relaxation in VASP, with the learned potential PET-MAD-S choosing the steps, 12 runs (52 to 108 atoms): 555 to 5,293 s each on 32 vCPUs (AMD EPYC, Intel Xeon).", "rev-vdW-DF2 relaxation in VASP, with the learned potential PET-MAD-S choosing the steps, 7 runs (12 to 28 atoms): 284 to 2,113 s each on 16 vCPUs (AMD EPYC).", "single points in VASP, in rev-vdW-DF2, optB88-vdW, BEEF-vdW, 4 runs (52 to 108 atoms): 1,756 to 3,935 s each on 32 vCPUs (AMD EPYC, Intel Xeon).", "single points in VASP, in r²SCAN+rVV10, 6 runs (12 to 108 atoms): 1,293 to 12,660 s each on 32 vCPUs (AMD EPYC, Intel Xeon).", "single points in VASP, in rev-vdW-DF2, with spin, 3 runs (52 to 108 atoms): 567 to 2,242 s each on 32 vCPUs (AMD EPYC, Intel Xeon).", "single points in VASP, in rev-vdW-DF2, optB88-vdW, BEEF-vdW, 4 runs (12 to 28 atoms): 1,481 to 3,554 s each on 16 vCPUs (AMD EPYC).", "search over packings with the learned potential PET-MAD-S and D3, 6 runs (52 to 108 atoms): 303 to 840 s each on 32 vCPUs (AMD EPYC, Intel Xeon)."]}